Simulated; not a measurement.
{"series": "Ir in conducting carbides, between the sites", "what_changes": "the host", "about": "These values are gathered from the members' own records, and the series may have further members that aren't given here. A pair of members is compared in the methods that have both. The methods disagree on it if two put it in opposite orders, each by more than any stated margin, and it's otherwise too close to tell if one is within that margin. Signs are counted likewise. A percentage is null where the mean size is within the margin. Agreement between methods doesn't show that they're right.", "quantities": [{"quantity": "the solution energy from the guest's element, in eV", "methods_and_checks": [{"for": ["TiC", "Ti₂AlC", "Ti₃SiC₂", "V₂AlC", "ZrC", "NbC", "Mo₂C", "hexagonal MoC", "HfC", "TaC", "Ta₂AlC", "Ta₂C", "WC", "W₂C"], "about": "Calculated in the DFT code at 0 K, at r²SCAN's structures, which began from a learned potential's search. The other methods are single points. These solution energies haven't been checked against measurements."}, {"for": ["VC"], "about": "The other methods are single points. These solution energies haven't been checked against measurements."}], "members": [{"member": "TiC", "r²SCAN": 7.81, "PBEsol": 7.66, "RPBE": 7.3, "optB86b-vdW": 7.74}, {"member": "Ti₂AlC", "r²SCAN": -0.44, "PBEsol": -0.17, "RPBE": -0.25, "optB86b-vdW": -0.29}, {"member": "Ti₃SiC₂", "r²SCAN": -0.05, "PBEsol": 0.36, "RPBE": 0.18, "optB86b-vdW": 0.4}, {"member": "VC"}, {"member": "V₂AlC", "r²SCAN": 2.32, "PBEsol": 2.48, "RPBE": 2.17, "optB86b-vdW": 2.25}, {"member": "ZrC", "note": "In its lowest form the guest has taken a host atom's site, and pushed that atom out.", "r²SCAN": 6.97, "PBEsol": 7.0, "RPBE": 6.72, "optB86b-vdW": 7.05}, {"member": "NbC", "note": "In its lowest form the guest has taken a host atom's site, and pushed that atom out. Its own record lists a doubt.", "r²SCAN": 7.91, "PBEsol": 7.88, "RPBE": 7.63, "optB86b-vdW": 7.87}, {"member": "Mo₂C", "note": "A structure with a host atom further away lies about 0.5 eV lower, and isn't counted. Its own record lists a doubt.", "r²SCAN": 5.54, "PBEsol": 5.7, "RPBE": 5.5, "optB86b-vdW": 5.46}, {"member": "hexagonal MoC", "note": "In its lowest form the guest has taken a host atom's site, and pushed that atom out.", "r²SCAN": 9.56, "PBEsol": 9.57, "RPBE": 9.24, "optB86b-vdW": 9.5}, {"member": "HfC", "note": "In its lowest form the guest has taken a host atom's site, and pushed that atom out.", "r²SCAN": 8.11, "PBEsol": 8.02, "RPBE": 7.68, "optB86b-vdW": 8.03}, {"member": "TaC", "note": "In its lowest form the guest has taken a host atom's site, and pushed that atom out.", "r²SCAN": 9.19, "PBEsol": 9.22, "RPBE": 8.87, "optB86b-vdW": 9.08}, {"member": "Ta₂AlC", "r²SCAN": 0.42, "PBEsol": 0.61, "RPBE": 0.48, "optB86b-vdW": 0.53}, {"member": "Ta₂C", "r²SCAN": 5.45, "PBEsol": 5.15, "RPBE": 5.09, "optB86b-vdW": 5.1}, {"member": "WC", "r²SCAN": 11.65, "PBEsol": 11.76, "RPBE": 11.22, "optB86b-vdW": 11.57}, {"member": "W₂C", "r²SCAN": 4.84, "PBEsol": 4.92, "RPBE": 4.85, "optB86b-vdW": 4.68}]}, {"quantity": "the migration barrier as an interstitial, along the easiest direction, in eV", "methods_and_checks": [{"for": ["TiC", "Ti₂AlC", "Ti₃SiC₂", "V₂AlC", "ZrC", "NbC", "Mo₂C", "hexagonal MoC", "HfC", "TaC", "Ta₂AlC", "Ta₂C", "WC", "W₂C"], "about": "Calculated in the DFT code at 0 K, at r²SCAN's structures, which began from a learned potential's search. The other methods are single points. Interstitials' barriers in compounds haven't been checked against measurements."}, {"for": ["VC"], "about": "The other methods are single points. Interstitials' barriers in compounds haven't been checked against measurements."}], "members": [{"member": "TiC", "r²SCAN": 1.58, "PBEsol": 1.66, "RPBE": 1.51, "optB86b-vdW": 1.51}, {"member": "Ti₂AlC", "r²SCAN": 0.66, "PBEsol": 0.67, "RPBE": 0.61, "optB86b-vdW": 0.65}, {"member": "Ti₃SiC₂", "r²SCAN": 0.64, "PBEsol": 0.59, "RPBE": 0.52, "optB86b-vdW": 0.58}, {"member": "VC"}, {"member": "V₂AlC", "r²SCAN": 0.17, "PBEsol": 0.17, "RPBE": 0.15, "optB86b-vdW": 0.18}, {"member": "ZrC", "note": "In its lowest form the guest has taken a host atom's site, and pushed that atom out.", "r²SCAN": 1.63, "PBEsol": 1.76, "RPBE": 1.62, "optB86b-vdW": 1.63}, {"member": "NbC", "note": "In its lowest form the guest has taken a host atom's site, and pushed that atom out. Its own record lists a doubt.", "r²SCAN": 1.75, "PBEsol": 2.19, "RPBE": 1.9, "optB86b-vdW": 2.0}, {"member": "Mo₂C", "note": "A structure with a host atom further away lies about 0.5 eV lower, and isn't counted. Its own record lists a doubt.", "r²SCAN": 0.8, "PBEsol": 0.72, "RPBE": 0.75, "optB86b-vdW": 0.72}, {"member": "hexagonal MoC", "note": "In its lowest form the guest has taken a host atom's site, and pushed that atom out.", "r²SCAN": 1.08, "PBEsol": 1.27, "RPBE": 1.03, "optB86b-vdW": 1.1}, {"member": "HfC", "note": "In its lowest form the guest has taken a host atom's site, and pushed that atom out.", "r²SCAN": 1.78, "PBEsol": 1.94, "RPBE": 1.77, "optB86b-vdW": 1.81}, {"member": "TaC", "note": "In its lowest form the guest has taken a host atom's site, and pushed that atom out.", "r²SCAN": 1.8, "PBEsol": 2.02, "RPBE": 1.85, "optB86b-vdW": 1.93}, {"member": "Ta₂AlC", "r²SCAN": 0.5, "PBEsol": 0.5, "RPBE": 0.46, "optB86b-vdW": 0.47}, {"member": "Ta₂C", "r²SCAN": 3.69, "PBEsol": 3.57, "RPBE": 3.45, "optB86b-vdW": 3.46}, {"member": "WC", "r²SCAN": 0.91, "PBEsol": 0.52, "RPBE": 0.8, "optB86b-vdW": 0.69}, {"member": "W₂C", "r²SCAN": 1.31, "PBEsol": 1.26, "RPBE": 1.23, "optB86b-vdW": 1.25}]}]}